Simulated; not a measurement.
{"formula": "MgRhGa2", "space_group": "P2_1/c", "property": "plasma frequency and Fermi velocity", "method": {"name": "r²SCAN", "program": "The DFT code and BoltzTraP2 26.3.1", "known_error": "In our tests on 28 metals, its plasma frequencies missed the measured ones by 13% in the median and were mostly too high, most of all in the magnets Fe and FeSn, at 1.7 and 2.6 times the measured."}, "notes": ["BoltzTraP2 interpolated the bands from 4698 irreducible k-points. The sums over the Fermi surface are at 300 K, without spin–orbit coupling. The plasma frequency is Drude's, unscreened. All electrons are taken to have one mean free path λ, which isn't calculated. Correlations that make electrons heavier are left out."], "caution": "The crystal's structure or ground state is in some doubt; see the notes after the results.", "values": {"plasma_frequency_eV": 2.45, "rms_fermi_velocity_1e5_m_per_s": 3.93, "resistivity_times_mean_free_path_1e-16_ohm_m2": 34.8, "lowest_plasma_frequency_eV": 1.98, "highest_plasma_frequency_eV": 2.75, "resistivity_times_mean_free_path_along_best_axis_1e-16_ohm_m2": 28.3, "resistivity_times_mean_free_path_along_worst_axis_1e-16_ohm_m2": 48.5}, "structure": {"cell": {"a": 5.202, "b": 7.426, "c": 8.172, "beta": 124.58}, "sites": [["Mg", "4e", 0.1912, 0.0469, 0.3038], ["Rh", "4e", 0.287, 0.1018, 0.6923], ["Ga", "4e", 0.22, 0.7275, 0.0836], ["Ga", "4e", 0.3731, 0.1347, 0.0314]], "relaxed_in": "r²SCAN", "starting_structure": "a guess, made by putting other elements into another crystal's structure, and relaxing or resizing it with learned potentials"}, "ground_state": {"method": "r²SCAN", "program": "dft", "energy_above_hull_meV_per_atom": 0, "magnetic_order": "none"}, "notes_on_the_results": {"notes": ["The plasma frequency is 2.75 eV along b, 2.54 at 7° from the normal to the ab plane and 1.98 at 7° from a, with a root mean square of 2.45. On their own k-mesh, these sums have 0.24 states per eV and atom at the Fermi level.", "The resistivity times λ is 28.3 × 10⁻¹⁶ Ω m² along b, 33.1 at 8° from the normal to the ab plane and 48.5 at 8° from a, with a harmonic mean of 34.8.", "The remaining notes are on the crystal's structure and ground state.", "Learned potentials relaxed some other structures of this formula and put them higher, and DFT didn't calculate them, so one may still be lower."]}, "run_times": {"this_property": ["r²SCAN single point with band energies, 13 runs (16 atoms, 180 k-points): from 14 s (bands at 93 k-points) to 63 s (bands at 1,174 k-points) on 16 vCPUs (AMD EPYC), summing to 8.0 min.", "BoltzTraP2, band interpolation and Boltzmann transport, 4 runs (16 atoms, 5 bands): from 2 s (93 irreducible k-points) to 11 s (1,690 irreducible k-points) on 4 vCPUs (AMD EPYC), summing to 20 s.", "BoltzTraP2, band interpolation and Boltzmann transport (16 atoms, 5 bands, 4,698 irreducible k-points): 53 s on 32 vCPUs (AMD EPYC).", "Together these used 2.6 vCPU-hours."]}}